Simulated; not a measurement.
{"property": "how strain changes a point defect's energies", "host": "diamond", "formula": "C", "defect": "Li on a site of C", "symbol": "Li_C", "method": "Plane-wave PAW DFT, in a supercell of 256 sites with one k-point away from Γ, Gaussian smearing of 0.01 eV and no symmetry, at 0 K and without vibrations, dispersion or spin–orbit coupling. Each charge starts from its own lowest site, structure and spin, which a search of many sites, rebonded shapes and random moves had found in r²SCAN and HSE06, without strain. Other low shapes or spins were tried again here, and any that came lower was taken. HSE06 relaxed the atoms to 0.005 eV/Å without strain, and to 0.01 at each strain of the series. DD-r²SCAN and r²SCAN each moved the atoms again, without strain. Each method has its own lattice and elastic constants, and its cutoff's middle is 390 eV in HSE06, 450 eV in DD-r²SCAN and 450 eV in r²SCAN. DD-r²SCAN is a dielectric-dependent global hybrid on r²SCAN, whose 17.3% of exact exchange is the inverse of r²SCAN's optical permittivity. G₀W₀ gives only the slope of the host's gap, on r²SCAN's orbitals and lattice and among 6×6×6 k-points. Each relaxed cell was searched for lower electronic states, with an open shell's net spin held. A strained one starts from the unstrained structure and magnetic order, so another form may come lower under strain. Dipoles come from the stress less the perfect supercell's, averaged over the defect's own symmetry. Charged formation energies have Kumagai and Oba's correction, with r²SCAN's static permittivity and its slope in the strain. Their dipoles take the band edge's own slope, in place of the program's estimated offset.", "known_error": "Against measurements, and as a share of their mean size, HSE06 missed the volumes of 12 dopants in Si, Ge, GaAs and diamond by 20% on average, the pressure shifts of 16 levels in Si, Ge, GaAs and InP by 19%, and the traceless dipoles of 6 defects in Si and diamond by 26%, with every clear sign right. Most of those levels' shifts are largely the band's own. No other host was checked, and so no oxide or nitride.", "definitions": "Strain and stress are positive in tension. The conventional cell's a lies along x and its b in the plane of x and y, and tensors are listed as xx, yy, zz, yz, xz and xy. The elastic dipole is minus the formation energy's slope in the strain, with the atoms' chemical potentials fixed. The relaxation volume is that energy's slope in the pressure, where 1 Å³ is 6.24 meV/GPa. It's the crystal's change of volume at a fixed number of sites. An atom's listed neighbours are only its nearest, and may leave out bonds that are over about a tenth longer. A charged defect's values depend on where its electrons go, and have the Fermi level tied to the valence band's top unless they name the conduction band. Where a strain splits either edge, dipoles and slopes take its mean, while the series takes the highest valence state and the lowest conduction one. Under biaxial strain the crystal is a film on the named plane with a free face, and under uniaxial stress a bar along the named direction with free sides, both by linear elasticity. Planes or directions that are alike in HSE06 are listed apart where another method tells them apart. They may be alike only by chance. Otherwise that method's state has less symmetry, or a slight distortion was averaged away in HSE06, and then which of them is singled out is arbitrary. Slopes are for the printed orientation under each equivalent plane or direction. The series takes at each sign the one that lowers the energy most, as if the defect could turn. Each charge is oriented and turned by itself, so the difference of two charges' printed slopes needn't be a level's.", "notes": ["At the charge +1: Another spin lay close in the search, so the spin is uncertain.", "At the charge 0: Another spin lay close in the search, so the spin is uncertain.", "By the search it can also take the charge -3 and -2, at which it wasn't strained."], "host_crystal": {"space_group": "Fd-3m", "a_b_c_Å": {"HSE06": [3.545, 3.545, 3.545], "DD-r²SCAN": [3.546, 3.546, 3.546], "r²SCAN": [3.56, 3.56, 3.56]}, "volume_per_atom_Å3": {"HSE06": 5.57, "DD-r²SCAN": 5.57, "r²SCAN": 5.64}, "bulk_modulus_GPa": {"HSE06": 471, "DD-r²SCAN": 471, "r²SCAN": 451}, "elastic_constants_in_HSE06_GPa": {"C11": 1138, "C12": 137, "C44": 609}, "band_gap_eV": {"HSE06": 5.33, "DD-r²SCAN": 5.62, "r²SCAN": 4.36}, "gap_under_pressure_meV_per_GPa": {"HSE06": 5.3, "DD-r²SCAN": 5.4, "r²SCAN": 5.1, "G₀W₀": 6.2}, "dipole_to_add_per_unit_charge_for_the_conduction_band_in_HSE06_eV": [2.5, 2.5, 2.5, 0.0, 0.0, 0.0]}, "states": [{"charge": 1, "net_spin_μB": 2, "structure_in_HSE06": {"point_group_within_0.04_Å": "3m", "in_words": "One Li has 3 C at 1.72 Å and 3 C at 2.03 Å, and lies 0.65 Å from a site of C, which in the perfect crystal has 4 neighbours at a mean 1.53 Å. The largest moments, in μB, are 0.43 on C, 0.43 on C, 0.43 on C and -0.26 on C.", "nearest_atoms_Å": ["Li 0.00 0.00 0.00", "C 0.65 -0.65 -1.46", "C -1.46 -0.65 0.65", "C 0.65 1.46 0.65", "C 1.41 -1.41 -0.39", "C -0.39 -1.41 1.41", "C 1.41 0.39 1.41", "C -1.30 1.30 -1.30"]}, "Bader_charges_and_volumes_in_HSE06": "Li +0.81 e and 2.1 Å³", "elastic_dipole_eV": {"HSE06": [16.1, 16.1, 16.1, 6.3, -6.3, 6.3], "DD-r²SCAN": [16.7, 16.7, 16.7, 5.9, -5.9, 5.9], "r²SCAN": [15.9, 15.9, 15.9, 5.9, -5.9, 5.9]}, "relaxation_volume_Å3": {"HSE06": 5.5, "DD-r²SCAN": 5.7, "r²SCAN": 5.7}, "relaxation_volume_with_the_Fermi_level_at_the_conduction_band_Å3": {"HSE06": 6.3, "DD-r²SCAN": 6.6, "r²SCAN": 6.5}, "slopes_of_the_formation_energy": {"meV_per_%_of_biaxial_strain": {"(0 0 1), (0 1 0), (1 0 0)": {"HSE06": -284, "DD-r²SCAN": -298, "r²SCAN": -284}}, "meV_per_%_of_strain_under_uniaxial_stress": {"[1 1 0], [1 0 -1], [0 1 1]": {"HSE06": -204, "DD-r²SCAN": -207, "r²SCAN": -200}, "[1 -1 0], [1 0 1], [0 1 -1]": {"HSE06": -77, "DD-r²SCAN": -87, "r²SCAN": -80}}}}, {"charge": 0, "net_spin_μB": 3, "structure_in_HSE06": {"point_group_within_0.04_Å": "mm2", "in_words": "One Li has 4 C at 1.74 to 1.79 Å, and lies on a site of C, which in the perfect crystal has 4 neighbours at a mean 1.53 Å. The largest moments, in μB, are 0.45 on C, 0.45 on C, 0.36 on C and 0.35 on C.", "nearest_atoms_Å": ["Li 0.00 0.00 0.00", "C -1.03 -0.92 1.05", "C 1.05 -0.92 -1.04", "C -0.98 1.12 -0.98", "C 0.99 1.11 0.99"]}, "Bader_charges_and_volumes_in_HSE06": "Li +0.79 e and 2.1 Å³", "elastic_dipole_eV": {"HSE06": [16.6, 16.9, 16.6, 0.0, -2.5, 0.0], "DD-r²SCAN": [16.7, 16.7, 16.7, -1.8, -1.8, -1.8], "r²SCAN": [16.4, 16.4, 16.4, 0.0, -0.6, 0.0]}, "relaxation_volume_Å3": {"HSE06": 5.7, "DD-r²SCAN": 5.7, "r²SCAN": 5.8}, "slopes_of_the_formation_energy": {"meV_per_%_of_biaxial_strain": {"(0 0 1), (1 0 0)": {"HSE06": -295, "DD-r²SCAN": -297, "r²SCAN": -293}, "(0 1 0)": {"HSE06": -291, "DD-r²SCAN": -297, "r²SCAN": -293}}, "meV_per_%_of_strain_under_uniaxial_stress": {"[1 1 0], [0 1 1]": {"HSE06": -146, "DD-r²SCAN": -129, "r²SCAN": -144}, "[1 -1 0], [0 1 -1]": {"HSE06": -146, "DD-r²SCAN": -165, "r²SCAN": -144}, "[1 0 -1]": {"HSE06": -170, "DD-r²SCAN": -165, "r²SCAN": -151}, "[1 0 1]": {"HSE06": -119, "DD-r²SCAN": -129, "r²SCAN": -138}}}}, {"charge": -1, "net_spin_μB": 2, "structure_in_HSE06": {"point_group_within_0.04_Å": "mm2", "in_words": "One Li has 4 C at 1.68 to 1.81 Å, and lies 0.15 Å from a site of C, which in the perfect crystal has 4 neighbours at a mean 1.53 Å. The largest moments, in μB, are 0.38 on C, 0.38 on C, 0.18 on C and 0.18 on C.", "nearest_atoms_Å": ["Li 0.00 0.00 0.00", "C 1.03 -0.83 -1.03", "C -1.03 -0.83 1.03", "C -0.99 1.15 -0.99", "C 0.99 1.15 0.99"]}, "Bader_charges_and_volumes_in_HSE06": "Li +0.77 e and 2.1 Å³", "elastic_dipole_eV": {"HSE06": [17.7, 12.8, 17.7, 0.0, -6.7, 0.0], "DD-r²SCAN": [18.4, 12.6, 18.4, 0.0, -5.0, 0.0], "r²SCAN": [17.2, 12.6, 17.2, 0.0, -6.3, 0.0]}, "relaxation_volume_Å3": {"HSE06": 5.5, "DD-r²SCAN": 5.6, "r²SCAN": 5.6}, "relaxation_volume_with_the_Fermi_level_at_the_conduction_band_Å3": {"HSE06": 4.6, "DD-r²SCAN": 4.7, "r²SCAN": 4.8}, "slopes_of_the_formation_energy": {"meV_per_%_of_biaxial_strain": {"(0 0 1), (1 0 0)": {"HSE06": -262, "DD-r²SCAN": -269, "r²SCAN": -261}, "(0 1 0)": {"HSE06": -323, "DD-r²SCAN": -340, "r²SCAN": -318}}, "meV_per_%_of_strain_under_uniaxial_stress": {"[1 1 0], [1 -1 0], [0 1 1], [0 1 -1]": {"HSE06": -130, "DD-r²SCAN": -133, "r²SCAN": -129}, "[1 0 -1]": {"HSE06": -227, "DD-r²SCAN": -219, "r²SCAN": -220}, "[1 0 1]": {"HSE06": -93, "DD-r²SCAN": -117, "r²SCAN": -93}}}}], "levels": [{"transition": "(+1/0)", "above_the_valence_band_eV": {"HSE06": 0.96, "DD-r²SCAN": 1.1, "r²SCAN": 0.51}, "growth_of_its_distance_from_the_valence_band_meV_per_GPa": {"HSE06": 1, "DD-r²SCAN": 0, "r²SCAN": 1}, "growth_of_its_distance_from_the_conduction_band_meV_per_GPa": {"HSE06": 4, "DD-r²SCAN": 6, "r²SCAN": 4}}, {"transition": "(0/-1)", "above_the_valence_band_eV": {"HSE06": 2.36, "DD-r²SCAN": 2.56, "r²SCAN": 1.89}, "growth_of_its_distance_from_the_valence_band_meV_per_GPa": {"HSE06": -1, "DD-r²SCAN": -1, "r²SCAN": -2}, "growth_of_its_distance_from_the_conduction_band_meV_per_GPa": {"HSE06": 7, "DD-r²SCAN": 6, "r²SCAN": 7}}], "agreement_of_the_methods": "Each of the defect's volumes and slopes has 3 methods. Of the 21 that aren't close to zero, they agree on every sign, and their range is a median 4% of the largest size.", "series_in_HSE06": {"hydrostatic_pressure": {"volume_change_%": [-1.5, 0.0, 1.5], "pressure_GPa": [7.27, 0.0, -6.85], "band_gap_eV": [5.365, 5.327, 5.29], "charge_+1": {"change_in_formation_energy_meV": [240, 0, -244], "the_same_at_the_conduction_band_meV": [278, 0, -281], "mean_distance_from_Li_to_its_3_nearest_C_Å": [1.708, 1.719, 1.73]}, "charge_0": {"change_in_formation_energy_meV": [250, 0, -251], "mean_distance_from_Li_to_its_4_nearest_C_Å": [1.752, 1.764, 1.775]}, "charge_-1": {"change_in_formation_energy_meV": [240, 0, -242], "mean_distance_from_Li_to_its_4_nearest_C_Å": [1.732, 1.743, 1.755]}, "(+1/0)_above_the_valence_band_eV": [0.966, 0.956, 0.948], "(0/-1)_above_the_valence_band_eV": [2.348, 2.357, 2.366]}, "biaxial_strain_on_(0 0 1)_unless_another_is_named": {"strain_%": [-2.0, -1.0, 0.0, 1.0, 2.0], "stress_GPa": [-26.75, -12.89, 0.0, 11.97, 23.08], "volume_change_per_unit_strain": 1.76, "band_gap_eV": [5.068, 5.2, 5.327, 4.951, 4.59], "rise_of_the_valence_top_beyond_its_mean_slope_meV": [146, 69, 0, 130, 254], "what_spin–orbit_coupling_would_add_to_that_rise_meV": [0, 0, 0, -5, -5], "charge_+1": {"change_in_formation_energy_meV": [630, 333, 0, -172, -384], "the_same_at_the_conduction_band_meV": [371, 206, 0, -548, -1121], "mean_distance_from_Li_to_its_3_nearest_C_Å": [1.693, 1.706, 1.719, 1.732, 1.748]}, "charge_0": {"plane": ["(0 1 0)", "(0 1 0)", null, "(0 0 1)", "(0 0 1)"], "change_in_formation_energy_meV": [525, 277, 0, -307, -635], "mean_distance_from_Li_to_its_4_nearest_C_Å": [1.737, 1.75, 1.764, 1.777, 1.791]}, "charge_-1": {"plane": ["(0 0 1)", "(0 0 1)", null, "(0 1 0)", "(0 1 0)"], "change_in_formation_energy_meV": [220, 157, 0, -462, -937], "mean_distance_from_Li_to_its_4_nearest_C_Å": [1.709, 1.727, 1.743, 1.757, 1.77]}, "(+1/0)_above_the_valence_band_eV": [0.851, 0.9, 0.956, 0.821, 0.705], "(0/-1)_above_the_valence_band_eV": [2.053, 2.237, 2.357, 2.202, 2.055]}, "uniaxial_stress_along_[1 1 0]_unless_another_is_named": {"strain_%": [-1.0, 0.0, 1.0], "stress_GPa": [-12.67, 0.0, 11.93], "volume_change_per_unit_strain": 0.87, "band_gap_eV": [5.246, 5.327, 5.129], "rise_of_the_valence_top_beyond_its_mean_slope_meV": [52, 0, 63], "what_spin–orbit_coupling_would_add_to_that_rise_meV": [-4, 0, -4], "charge_+1": {"direction": ["[1 -1 0]", null, "[1 1 0]"], "change_in_formation_energy_meV": [114, 0, -147], "the_same_at_the_conduction_band_meV": [33, 0, -345], "mean_distance_from_Li_to_its_3_nearest_C_Å": [1.716, 1.719, 1.729]}, "charge_0": {"direction": ["[1 0 1]", null, "[1 0 -1]"], "change_in_formation_energy_meV": [104, 0, -180], "mean_distance_from_Li_to_its_4_nearest_C_Å": [1.759, 1.764, 1.773]}, "charge_-1": {"direction": ["[1 0 1]", null, "[1 0 -1]"], "change_in_formation_energy_meV": [28, 0, -294], "mean_distance_from_Li_to_its_4_nearest_C_Å": [1.738, 1.743, 1.751]}, "(+1/0)_above_the_valence_band_eV": [0.946, 0.956, 0.923], "(0/-1)_above_the_valence_band_eV": [2.281, 2.357, 2.244]}}, "run_times": ["r²SCAN relaxation and search for lower states of the perfect supercell, in the DFT code (256 atoms): 114 s on 8 vCPUs (AMD EPYC).", "r²SCAN relaxation, in the DFT code, 5 runs (256 atoms): 87 to 179 s each on 8 vCPUs (AMD EPYC, Intel Xeon).", "HSE06 relaxation and search for lower states of the perfect supercell, in the DFT code (256 atoms): 571 s on 8 vCPUs (AMD EPYC).", "HSE06 relaxation, in the DFT code, 4 runs (256 atoms): 12 to 16 s each on one H200.", "HSE06 relaxation and search for lower states, in the DFT code, 3 runs (256 atoms): 31 to 37 s each on one H200.", "HSE06 relaxations and searches for lower states under strain of the perfect supercell, in the DFT code, 3 runs (256 atoms): 35 to 52 s each on one H200.", "HSE06 relaxations and searches for lower states under strain of the perfect supercell, in the DFT code, 4 runs (256 atoms): 32 to 60 s each on one H100.", "HSE06 relaxations and searches for lower states under strain, in the DFT code, 3 runs (256 atoms): 124 to 143 s each on one H200.", "DD-r²SCAN relaxation and search for lower states of the perfect supercell, in the DFT code (256 atoms): 37 s on one H200.", "DD-r²SCAN relaxation and search for lower states, in the DFT code, 3 runs (256 atoms): 40 to 50 s each on one H200.", "r²SCAN relaxation and search for lower states, in the DFT code, 3 runs (256 atoms): 243 to 744 s each on 8 vCPUs (AMD EPYC, Intel Xeon)."]}